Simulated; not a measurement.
{"series": "The size of Co on a site of B in crystals with a gap, at the charge -1", "what_changes": "the host", "about": "These values are gathered from the members' own records, and the series may have further members that aren't given here. A pair of members is compared in the methods that have both. The methods disagree on it if two put it in opposite orders, each by more than any stated margin, and it's otherwise too close to tell if one is within that margin. Signs are counted likewise. A percentage is null where the mean size is within the margin. Agreement between methods doesn't show that they're right.", "quantities": [{"quantity": "the relaxation volume with the Fermi level tied to the valence band's edge, in Å³", "methods_and_checks": ["Plane-wave PAW DFT, from supercells' stresses, with each method on its own lattice. Against measurements, and as a share of their mean size, HSE06 missed the volumes of 12 dopants in Si, Ge, GaAs and diamond by 20% on average, the pressure shifts of 16 levels in Si, Ge, GaAs and InP by 19%, and the traceless dipoles of 6 defects in Si and diamond by 26%, with every clear sign right. Most of those levels' shifts are largely the band's own. No other host was checked, and so no oxide or nitride."], "members": [{"member": "zinc-blende BAs", "HSE06": 13.0, "DD-r²SCAN": 12.4, "r²SCAN": 11.5}, {"member": "zinc-blende BN", "HSE06": 9.8, "DD-r²SCAN": 10.0, "r²SCAN": 9.7}], "agreement": {"margin": 0.7, "all methods": {"on_each_member's_sign": {"agree": 2, "disagree": 0}, "on_each_pair's_order": {"agree": 1, "disagree": 0}}, "DD-r²SCAN against HSE06": {"on_each_member's_sign": {"agree": 2, "disagree": 0}, "on_each_pair's_order": {"agree": 1, "disagree": 0}, "mean_difference": -0.2, "mean_absolute_difference_as_percent_of_the_mean_size": 3.5, "mean_absolute_difference_in_changes_between_members_as_percent_of_their_mean_size": 25.0}, "r²SCAN against HSE06": {"on_each_member's_sign": {"agree": 2, "disagree": 0}, "on_each_pair's_order": {"agree": 1, "disagree": 0}, "mean_difference": -0.8, "mean_absolute_difference_as_percent_of_the_mean_size": 7.0, "mean_absolute_difference_in_changes_between_members_as_percent_of_their_mean_size": 43.7}}}]}